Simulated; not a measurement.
{"formula": "Bi3TaO7", "space_group": "P-1", "property": "phonon spectrum", "method": {"name": "harmonic phonons by finite displacements in r²SCAN", "program": "Our DFT code for the forces and phonopy 4.13 for the interpolation, with our own scripts for the force constants and sums", "known_error": "In our tests of r²SCAN, 11 of 136 crystals with a measured structure had an imaginary mode, and in 7 crystals whose lowest mode was at 20i to 73i cm⁻¹, VASP's lay within 9 cm⁻¹ of it."}, "notes": ["The force constants are from frozen waves at 8 distinct wavevectors, on a superlattice that is at least 13 Å across.", "The LO–TO splitting is from Born charges and ε∞ found by perturbation theory in our DFT code with r²SCAN.", "The zone's boundary is listed only where a wave doubles the cell.", "The dispersion's lines are in the reciprocal axes of the conventional cell, and run from Γ up to the wave that doubles the primitive cell. A point with * is interpolated, which is least sure for the lowest branches, and can make a real mode imaginary. At ζ = 0 the longitudinal modes have their shift for that direction.", "A negative frequency is an imaginary one.", "Wavevectors q are in the reciprocal axes of the conventional cell.", "The vibrations are calculated without spin–orbit coupling, which can shift them with such heavy atoms.", "The remaining notes are on the crystal's structure and ground state.", "With spin–orbit coupling a gap in r²SCAN is usually too narrow, so it needn't be nearer the real one than the gap without."], "caution": "Some of these results are doubtful; see the notes after them.", "values": {"has_imaginary_modes": true, "most_imaginary_frequency_cm-1": -10, "most_imaginary_at": "q = (0, 1/2, 0)", "highest_frequency_cm-1": 835, "optical_frequencies_at_gamma_cm-1": [34, 54, 57, 59, 59, 64, 70, 74, 90, 96, 97, 107, 109, 114, 119, 124, 134, 134, 141, 148, 152, 154, 172, 184, 189, 198, 215, 219, 233, 236, 245, 249, 255, 266, 272, 287, 291, 300, 307, 316, 340, 343, 351, 365, 376, 378, 388, 403, 423, 447, 470, 470, 502, 525, 551, 552, 567, 575, 591, 600, 641, 768, 835], "frequencies_at_zone_boundary_cm-1": {"q = (0, 1/2, 0)": [-10, 41, 43, 45, 47, 50, 59, 64, 68, 73, 78, 79, 85, 94, 100, 107, 117, 120, 129, 137, 139, 141, 149, 158, 166, 171, 190, 193, 201, 218, 220, 233, 245, 248, 257, 263, 264, 278, 279, 299, 299, 316, 329, 331, 338, 371, 376, 395, 408, 411, 422, 444, 448, 455, 458, 515, 517, 538, 550, 568, 589, 591, 653, 680, 769, 835], "q = (1/2, 0, 1/2)": [23, 26, 48, 49, 57, 58, 67, 73, 73, 82, 85, 85, 96, 103, 108, 113, 119, 125, 128, 134, 135, 148, 155, 169, 185, 186, 193, 196, 214, 214, 223, 226, 231, 240, 248, 251, 266, 283, 290, 295, 300, 317, 318, 340, 352, 354, 367, 376, 378, 397, 418, 420, 447, 474, 530, 537, 543, 550, 566, 573, 591, 602, 610, 635, 810, 813], "q = (1/2, 1/2, 0)": [27, 41, 42, 46, 49, 61, 64, 66, 70, 72, 76, 76, 83, 88, 100, 104, 114, 123, 134, 137, 138, 146, 151, 166, 167, 178, 186, 209, 212, 219, 224, 229, 236, 247, 249, 253, 264, 272, 278, 292, 297, 316, 332, 340, 351, 356, 365, 374, 397, 411, 421, 443, 450, 454, 473, 522, 530, 552, 555, 566, 590, 595, 630, 683, 783, 831], "q = (1/2, 0, 0)": [28, 39, 42, 46, 53, 56, 59, 65, 66, 70, 73, 82, 82, 96, 104, 107, 117, 118, 130, 139, 139, 142, 155, 158, 177, 178, 185, 203, 212, 216, 225, 239, 245, 252, 253, 257, 273, 279, 287, 295, 308, 312, 322, 341, 352, 358, 360, 373, 381, 391, 417, 447, 460, 460, 476, 520, 540, 545, 554, 564, 591, 599, 638, 687, 783, 831], "q = (0, 1/2, 1/2)": [28, 29, 47, 51, 57, 61, 63, 72, 74, 78, 81, 88, 100, 100, 115, 118, 122, 125, 125, 131, 141, 141, 162, 164, 183, 186, 188, 201, 215, 219, 223, 227, 248, 254, 256, 267, 270, 276, 288, 292, 296, 309, 331, 331, 348, 358, 367, 386, 397, 417, 428, 431, 440, 452, 509, 520, 547, 550, 558, 567, 578, 606, 632, 651, 802, 811], "q = (0, 0, 1/2)": [30, 36, 42, 50, 56, 60, 64, 67, 70, 73, 90, 96, 96, 110, 115, 116, 118, 128, 133, 133, 138, 149, 154, 166, 180, 186, 191, 191, 212, 213, 220, 231, 250, 252, 258, 264, 272, 277, 286, 286, 313, 332, 333, 346, 351, 351, 366, 369, 383, 392, 397, 418, 454, 473, 510, 536, 545, 551, 564, 568, 588, 617, 632, 634, 806, 808], "q = (1/2, 1/2, 1/2)": [41, 45, 46, 49, 64, 66, 74, 75, 79, 79, 83, 89, 95, 96, 102, 105, 107, 119, 130, 130, 138, 152, 161, 168, 188, 192, 200, 204, 206, 210, 223, 230, 233, 242, 243, 257, 271, 273, 281, 294, 302, 303, 338, 340, 348, 357, 362, 385, 394, 399, 429, 431, 448, 452, 525, 538, 544, 552, 558, 570, 583, 584, 633, 653, 804, 811]}, "dispersion_cm-1": {"(ζ, 0, 0)": {"ζ = 0": [0, 0, 0, 41, 54, 57, 59, 60, 64, 70, 74, 90, 96, 98, 107, 109, 115, 123, 125, 134, 141, 148, 152, 155, 172, 174, 187, 192, 211, 215, 222, 233, 236, 249, 253, 255, 267, 272, 291, 300, 307, 315, 331, 343, 351, 365, 375, 376, 380, 403, 423, 437, 450, 470, 471, 509, 535, 552, 552, 567, 591, 600, 641, 701, 768, 835], "ζ = 1/4*": [23, 32, 43, 45, 48, 52, 59, 64, 67, 71, 77, 86, 89, 99, 103, 109, 114, 118, 125, 137, 139, 144, 149, 162, 171, 178, 190, 203, 209, 214, 225, 233, 233, 250, 255, 261, 267, 274, 291, 303, 306, 312, 317, 343, 357, 361, 369, 377, 382, 387, 419, 447, 454, 465, 472, 515, 536, 550, 552, 566, 591, 600, 640, 693, 777, 833], "ζ = 1/2": [28, 39, 42, 46, 53, 56, 59, 65, 66, 70, 73, 82, 82, 96, 104, 107, 117, 118, 130, 139, 139, 142, 155, 158, 177, 178, 185, 203, 212, 216, 225, 239, 245, 252, 253, 257, 273, 279, 287, 295, 308, 312, 322, 341, 352, 358, 360, 373, 381, 391, 417, 447, 460, 460, 476, 520, 540, 545, 554, 564, 591, 599, 638, 687, 783, 831]}, "(0, ζ, 0)": {"ζ = 0": [0, 0, 0, 52, 57, 58, 59, 59, 64, 71, 74, 90, 96, 97, 107, 109, 114, 119, 124, 134, 141, 146, 148, 155, 159, 172, 188, 197, 214, 215, 221, 233, 237, 249, 252, 255, 270, 287, 291, 299, 307, 315, 336, 343, 351, 365, 376, 378, 388, 403, 410, 423, 454, 470, 477, 503, 526, 551, 552, 567, 581, 591, 641, 695, 768, 835], "ζ = 1/4*": [18, 28, 33, 39, 51, 53, 58, 63, 66, 71, 79, 86, 90, 96, 101, 114, 119, 123, 127, 131, 135, 139, 151, 157, 162, 169, 189, 197, 204, 215, 223, 227, 246, 253, 256, 260, 268, 278, 284, 297, 302, 315, 327, 342, 353, 364, 373, 390, 401, 404, 418, 420, 455, 462, 474, 508, 523, 545, 551, 565, 587, 592, 646, 688, 769, 835], "ζ = 1/2": [-10, 41, 43, 45, 47, 50, 59, 64, 68, 73, 78, 79, 85, 94, 100, 107, 117, 120, 129, 137, 139, 141, 149, 158, 166, 171, 190, 193, 201, 218, 220, 233, 245, 248, 257, 263, 264, 278, 279, 299, 299, 316, 329, 331, 338, 371, 376, 395, 408, 411, 422, 444, 448, 455, 458, 515, 517, 538, 550, 568, 589, 591, 653, 680, 769, 835]}, "(0, 0, ζ)": {"ζ = 0": [0, 0, 0, 35, 56, 57, 59, 60, 68, 74, 74, 90, 96, 97, 109, 112, 114, 119, 134, 134, 141, 148, 152, 155, 165, 172, 187, 198, 215, 218, 233, 235, 242, 249, 255, 255, 271, 286, 291, 300, 307, 315, 338, 343, 351, 354, 365, 376, 379, 395, 403, 423, 466, 470, 502, 525, 546, 552, 567, 572, 590, 591, 641, 656, 768, 835], "ζ = 1/4*": [22, 26, 40, 45, 50, 56, 65, 67, 67, 70, 84, 95, 98, 100, 110, 116, 117, 124, 129, 135, 138, 149, 153, 167, 171, 175, 187, 202, 209, 218, 224, 234, 236, 252, 256, 262, 274, 282, 286, 301, 311, 322, 330, 345, 351, 358, 365, 371, 381, 394, 400, 421, 459, 472, 507, 527, 549, 555, 560, 571, 588, 603, 635, 648, 781, 828], "ζ = 1/2": [30, 36, 42, 50, 56, 60, 64, 67, 70, 73, 90, 96, 96, 110, 115, 116, 118, 128, 133, 133, 138, 149, 154, 166, 180, 186, 191, 191, 212, 213, 220, 231, 250, 252, 258, 264, 272, 277, 286, 286, 313, 332, 333, 346, 351, 351, 366, 369, 383, 392, 397, 418, 454, 473, 510, 536, 545, 551, 564, 568, 588, 617, 632, 634, 806, 808]}}, "density_of_states": {"bin_width_cm-1": 50, "percent_of_modes": [6, 15, 12, 8, 10, 9, 7, 7, 5, 3, 5, 6, 3, 1, 0, 1, 2], "percent_imaginary": "<0.1"}, "mean_frequency_cm-1": null, "zero_point_energy_meV_per_atom": null, "vibrational_entropy_J_per_K_mol_atoms": null, "isochoric_heat_capacity_J_per_K_mol_atoms": null}, "structure": {"cell": {"a": 6.668, "b": 6.979, "c": 7.626, "alpha": 73.2, "beta": 88.99, "gamma": 75.71}, "sites": [["Bi", "2i", 0.2596, 0.4903, 0.3798], ["Bi", "2i", 0.267, 0.5361, 0.8718], ["Bi", "2i", 0.4866, 0.0135, 0.7562], ["Ta", "1a", 0, 0, 0], ["Ta", "1b", 0, 0, 0.5], ["O", "2i", 0.0894, 0.9333, 0.7672], ["O", "2i", 0.1055, 0.6987, 0.1249], ["O", "2i", 0.1008, 0.6979, 0.5294], ["O", "2i", 0.2748, 0.0418, 0.4347], ["O", "2i", 0.2743, 0.0522, 0.0319], ["O", "2i", 0.4734, 0.3346, 0.1298], ["O", "2i", 0.4743, 0.3807, 0.689]], "relaxed_in": "r²SCAN", "starting_structure": "a guess, made by putting other elements into another crystal's structure, and relaxing or resizing it with learned potentials"}, "ground_state": {"method": "r²SCAN", "program": "our DFT code", "energy_above_hull_meV_per_atom": 0, "magnetic_order": "none"}, "notes_on_the_results": {"notes": ["There are imaginary modes at 1 of the 8 wavevectors that were calculated. The lowest calculated mode is 10i cm⁻¹ at q = (0, 1/2, 0). It has 64% of its kinetic energy on Bi, 22% on Ta and 15% on O. So the crystal would probably distort at 0 K, unless zero-point motion prevents it. Heat can make such a structure stable, which harmonic phonons can't show.", "The optical frequencies at Γ are without the shift of the longitudinal modes, which takes none above the highest.", "The sums over the modes don't count as values, since they need every mode to be real. With every imaginary mode taken as a real one of the same size, the sums over the zone give a mean frequency of 282 cm⁻¹, a zero-point energy of 52.4 meV per atom, and at 298 K an entropy of 27.0 and a heat capacity of 20.7 J/(K·mol of atoms). The lowest gap in the spectrum runs from 704 to 768 cm⁻¹.", "The remaining notes are on the crystal's structure and ground state.", "Learned potentials relaxed some other structures of this formula and put them higher, and DFT didn't calculate them, so one may still be lower.", "Without spin–orbit coupling, a wide gap in r²SCAN of an oxide of Bi is typically within about 10% of the measured edge of absorption."]}, "run_times": {"this_property": ["Our DFT code, r²SCAN single point, 313 runs: from 9 s (22 atoms, 4×4×4 k-mesh) to 2.0 min (44 atoms, 32 k-points) on 16 vCPUs, summing to 3.7 h.", "Our DFT code, r²SCAN DFPT permittivity and Born charges with their ground state (22 atoms, 36 k-points, further k-points of its own for the field's response): 31 s on 16 vCPUs (AMD EPYC).", "phonopy, phonon spectrum and thermal properties from given force constants (22 atoms): 10 s on 4 vCPUs (AMD EPYC).", "phonopy, phonon density of states from given force constants (22 atoms): 4 s on 4 vCPUs (AMD EPYC).", "phonopy, phonon dispersion from given force constants (22 atoms): 2 s on 4 vCPUs (AMD EPYC).", "Together these used 60 vCPU-hours."]}}